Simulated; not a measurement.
{"series": "Paramagnetic pairs with Be on a site of Si in 4H-SiC, at the charge 0", "what_changes": "its partner (a small v is a vacancy)", "about": "These values are gathered from the members' own records, and the series may have further members that aren't given here. A pair of members is compared in the methods that have both. The methods disagree on it if two put it in opposite orders, each by more than any stated margin, and it's otherwise too close to tell if one is within that margin. Signs are counted likewise. A percentage is null where the mean size is within the margin. Agreement between methods doesn't show that they're right.", "quantities": [{"quantity": "the principal hyperfine coupling of ¹³C, for the shell and along the axis where it's largest in HSE06, in MHz", "methods_and_checks": ["These are calculated by DFT in VASP, in HSE06, a dielectric-dependent PBE0, r²SCAN and PBEsol, all at HSE06's static structure, with no spin–orbit coupling. Even in the hybrids, a small isotropic part can be off by tens of per cent or more for that reason, as each record's tests on radicals show. Each cell has one k-point. For the same spin density a coupling goes as 1/S. Against measured couplings, HSE06's median error in size was 7% for nuclei other than transition-metal guests' own, which passed our check, and 39% for those, which missed it: d³ and d⁵ ions were too small, and the d⁷ and d⁸ ions of Co, Ni and Cu too large."], "members": [{"member": "Al_Si, S = 1/2", "note": "on the hexagonal site of Si and the quasi-cubic site of Si; another state is close; has opposed spins. In PBEsol this coupling differs between the one k-point and a mesh by 12% of the larger.", "HSE06": 123.0, "DD-PBE0": 102.0, "r²SCAN": 124.0, "PBEsol": 62.5}, {"member": "As_Si, S = 1/2", "note": "on the hexagonal site of Si and the quasi-cubic site of Si", "HSE06": 174.0, "DD-PBE0": 159.0, "r²SCAN": 209.0, "PBEsol": 123.0}, {"member": "B_C, S = 1/2", "note": "on the hexagonal site of Si and the quasi-cubic site of C; never the lowest charge; its spin is spread widely. In PBEsol this coupling differs between the one k-point and a mesh by 12% of the larger.", "HSE06": 27.5, "DD-PBE0": 23.9, "r²SCAN": 26.2, "PBEsol": 17.8}, {"member": "B_Si, S = 1/2", "note": "on the hexagonal site of Si and the hexagonal site of Si; its spin is spread widely", "HSE06": 29.7}, {"member": "Cl_C, S = 1/2", "note": "on the hexagonal site of C and the quasi-cubic site of Si. In PBEsol this coupling differs between the one k-point and a mesh by 10% of the larger.", "HSE06": 30.1, "DD-PBE0": 29.5, "r²SCAN": 33.7, "PBEsol": 27.3}, {"member": "F_C, S = 1/2", "note": "on the hexagonal site of Si and the quasi-cubic site of C; never the lowest charge", "HSE06": 20.1, "DD-PBE0": 20.2, "PBEsol": 20.4}, {"member": "F_i, S = 1/2", "note": "on the hexagonal site of Si", "HSE06": 197.0, "DD-PBE0": 185.0, "r²SCAN": 247.0, "PBEsol": 156.0}, {"member": "Ga_Si, S = 1/2", "note": "on the hexagonal site of Si and the hexagonal site of Si; its spin is spread widely; perhaps not the lowest state. In PBEsol this coupling differs between the one k-point and a mesh by 20% of the larger."}, {"member": "H_i, S = 1/2", "note": "on the quasi-cubic site of Si; averaged over more symmetry than its spin has in this cell. In PBEsol this coupling differs between the one k-point and a mesh by 10% of the larger.", "HSE06": 86.8, "DD-PBE0": 69.2, "r²SCAN": 73.9, "PBEsol": 43.6}, {"member": "Mg_Si, S = 1", "note": "on the hexagonal site of Si and the hexagonal site of Si; has opposed spins. In PBEsol this coupling differs between the one k-point and a mesh by 12% of the larger.", "HSE06": 64.8, "DD-PBE0": 56.9, "r²SCAN": 73.7, "PBEsol": 40.7}, {"member": "N_C, S = 1/2", "note": "on the hexagonal site of C and the hexagonal site of Si", "HSE06": 158.0, "DD-PBE0": 142.0, "r²SCAN": 184.0, "PBEsol": 105.0}, {"member": "P_C, S = 1/2", "note": "on the hexagonal site of Si and the quasi-cubic site of C", "HSE06": 46.5, "DD-PBE0": 41.8, "r²SCAN": 48.6, "PBEsol": 32.6}, {"member": "P_Si, S = 1/2", "note": "on the hexagonal site of Si and the quasi-cubic site of Si", "HSE06": 174.0, "DD-PBE0": 159.0, "r²SCAN": 210.0, "PBEsol": 124.0}, {"member": "Sc_Si, S = 1/2", "note": "on the quasi-cubic site of Si and the quasi-cubic site of Si", "HSE06": 72.5, "DD-PBE0": 66.9, "r²SCAN": 82.2, "PBEsol": 54.8}, {"member": "Ti_Si, S = 1", "note": "on the hexagonal site of Si and the quasi-cubic site of Si; another state is close; the PAW file's error in its metal's a is large", "HSE06": 69.1, "DD-PBE0": 61.3, "r²SCAN": 76.1, "PBEsol": 45.2}, {"member": "V_Si, S = 1/2", "note": "on the hexagonal site of Si and the quasi-cubic site of Si", "HSE06": 168.0, "DD-PBE0": 153.0, "r²SCAN": 202.0, "PBEsol": 117.0}]}, {"quantity": "the principal hyperfine coupling of ²⁹Si, for the shell and along the axis where it's largest in HSE06, in MHz", "methods_and_checks": ["These are calculated by DFT in VASP, in HSE06, a dielectric-dependent PBE0, r²SCAN and PBEsol, all at HSE06's static structure, with no spin–orbit coupling. Even in the hybrids, a small isotropic part can be off by tens of per cent or more for that reason, as each record's tests on radicals show. Each cell has one k-point. For the same spin density a coupling goes as 1/S. Against measured couplings, HSE06's median error in size was 7% for nuclei other than transition-metal guests' own, which passed our check, and 39% for those, which missed it: d³ and d⁵ ions were too small, and the d⁷ and d⁸ ions of Co, Ni and Cu too large."], "members": [{"member": "Al_Si, S = 1/2", "note": "on the hexagonal site of Si and the quasi-cubic site of Si; another state is close; has opposed spins", "HSE06": 24.3, "DD-PBE0": 18.5, "r²SCAN": 18.9, "PBEsol": 10.4}, {"member": "As_Si, S = 1/2", "note": "on the hexagonal site of Si and the quasi-cubic site of Si. In PBEsol this coupling differs between the one k-point and a mesh by 10% of the larger.", "HSE06": 30.7, "DD-PBE0": 27.3, "r²SCAN": 28.9, "PBEsol": 19.4}, {"member": "B_C, S = 1/2", "note": "on the hexagonal site of Si and the quasi-cubic site of C; never the lowest charge; its spin is spread widely", "HSE06": 11.7, "DD-PBE0": 9.69, "r²SCAN": 9.7, "PBEsol": 5.87}, {"member": "B_Si, S = 1/2", "note": "on the hexagonal site of Si and the hexagonal site of Si; its spin is spread widely", "HSE06": 12.3}, {"member": "Cl_C, S = 1/2", "note": "on the hexagonal site of C and the quasi-cubic site of Si", "HSE06": -197.0, "DD-PBE0": -183.0, "r²SCAN": -213.0, "PBEsol": -156.0}, {"member": "F_C, S = 1/2", "note": "on the hexagonal site of Si and the quasi-cubic site of C; never the lowest charge", "HSE06": -431.0, "DD-PBE0": -401.0, "r²SCAN": -489.0, "PBEsol": -334.0}, {"member": "F_i, S = 1/2", "note": "on the hexagonal site of Si", "HSE06": 31.2, "DD-PBE0": 28.0, "r²SCAN": 30.8, "PBEsol": 22.2}, {"member": "Ga_Si, S = 1/2", "note": "on the hexagonal site of Si and the hexagonal site of Si; its spin is spread widely; perhaps not the lowest state"}, {"member": "H_i, S = 1/2", "note": "on the quasi-cubic site of Si; averaged over more symmetry than its spin has in this cell", "HSE06": 23.6, "DD-PBE0": 18.7, "r²SCAN": 18.3, "PBEsol": 10.6}, {"member": "Mg_Si, S = 1", "note": "on the hexagonal site of Si and the hexagonal site of Si; has opposed spins. In PBEsol this coupling differs between the one k-point and a mesh by 24% of the larger.", "HSE06": 19.2, "DD-PBE0": 16.0, "r²SCAN": 17.4, "PBEsol": 9.82}, {"member": "N_C, S = 1/2", "note": "on the hexagonal site of C and the hexagonal site of Si", "HSE06": 27.6, "DD-PBE0": 24.1, "r²SCAN": 25.5, "PBEsol": 16.0}, {"member": "P_C, S = 1/2", "note": "on the hexagonal site of Si and the quasi-cubic site of C", "HSE06": -15.9, "r²SCAN": -15.0, "PBEsol": -16.1}, {"member": "P_Si, S = 1/2", "note": "on the hexagonal site of Si and the quasi-cubic site of Si. In PBEsol this coupling differs between the one k-point and a mesh by 11% of the larger.", "HSE06": 30.6, "DD-PBE0": 27.2, "r²SCAN": 28.8, "PBEsol": 19.2}, {"member": "Sc_Si, S = 1/2", "note": "on the quasi-cubic site of Si and the quasi-cubic site of Si", "DD-PBE0": -16.5, "PBEsol": -16.1}, {"member": "Ti_Si, S = 1", "note": "on the hexagonal site of Si and the quasi-cubic site of Si; another state is close; the PAW file's error in its metal's a is large. In PBEsol this coupling differs between the one k-point and a mesh by 38% of the larger.", "HSE06": 14.3, "DD-PBE0": 12.7, "r²SCAN": 13.0, "PBEsol": 8.57}, {"member": "V_Si, S = 1/2", "note": "on the hexagonal site of Si and the quasi-cubic site of Si. In PBEsol this coupling differs between the one k-point and a mesh by 14% of the larger.", "HSE06": 29.9, "DD-PBE0": 26.5, "r²SCAN": 27.8, "PBEsol": 18.1}]}]}